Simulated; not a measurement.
{"series": "Adsorption of Hf(NMe2)4 on wurtzite ZnO(10-10)", "what_changes": "how the surface is ended", "about": "These values are gathered from the members' own records, and the series may have further members that aren't given here. A pair of members is compared in the methods that have both. The methods disagree on it if two put it in opposite orders, each by more than any stated margin, and it's otherwise too close to tell if one is within that margin. Signs are counted likewise. A percentage is null where the mean size is within the margin. Agreement between methods doesn't show that they're right.", "quantities": [{"quantity": "adsorption energy, in eV", "methods_and_checks": ["Plane-wave PAW DFT, with one adsorbate in a periodic slab's cell. A learned potential proposed the poses, r²SCAN+rVV10 relaxed the best, and the other functionals took its lowest structure, which they relaxed again on metals and left as it was elsewhere, so another form may be lower in them. Each value is for the lowest structure found in which the adsorbate stays whole, counted from the clean slab and the free adsorbate, and is negative for binding. A member that reacted in every start, or in effect in its lowest structure, is missing. Reactions weren't searched for and no barrier was calculated, so a member with no remark on a lower product may be only metastable too. Members can also differ in their cell, as each one's coverage shows, and unlike surfaces in their slab's thickness and in how fully they're ended."], "members": [{"member": "bare wurtzite ZnO(10-10)", "note": "0.5 per nm²; Hf bonded to the surface's O at 2.17 Å; its class is unchecked against measurements", "r²SCAN+rVV10": -4.02, "rev-vdW-DF2": -3.34, "RPBE-D3": -3.72, "HSE06-D3": -3.86, "ωB97M-V": -4.22}, {"member": "fluorinated wurtzite ZnO(10-10), with 11.9 F per nm²", "note": "0.5 per nm²; Hf bonded to the surface's F at 2.16 Å, with 1 Zn–O bond of the slab opened; counted from a metastable form of the clean slab; its class is unchecked against measurements", "r²SCAN+rVV10": -2.94, "rev-vdW-DF2": -2.5, "RPBE-D3": -2.42, "HSE06-D3": -2.7, "ωB97M-V": -2.91}, {"member": "hydroxylated wurtzite ZnO(10-10), with 3.0 terminal OH, 3.0 bridging OH and 3.0 H₂O per nm²", "note": "0.7 per nm²; Hf bonded to the surface's O at 2.19 Å, hydrogen-bonded; the search also met a lower product of a reaction, at -2.48 eV in r²SCAN+rVV10; its class is unchecked against measurements", "r²SCAN+rVV10": -1.64, "rev-vdW-DF2": -1.19, "RPBE-D3": -1.39, "HSE06-D3": -1.5, "ωB97M-V": -1.6}], "agreement": {"margin": 0.05, "all methods": {"on_each_member's_sign": {"agree": 3, "disagree": 0}, "on_each_pair's_order": {"agree": 3, "disagree": 0}}, "rev-vdW-DF2 against r²SCAN+rVV10": {"on_each_member's_sign": {"agree": 3, "disagree": 0}, "on_each_pair's_order": {"agree": 3, "disagree": 0}, "mean_difference": 0.523, "mean_absolute_difference_as_percent_of_the_mean_size": 18.3, "mean_absolute_difference_in_changes_between_members_as_percent_of_their_mean_size": 10.1}, "RPBE-D3 against r²SCAN+rVV10": {"on_each_member's_sign": {"agree": 3, "disagree": 0}, "on_each_pair's_order": {"agree": 3, "disagree": 0}, "mean_difference": 0.357, "mean_absolute_difference_as_percent_of_the_mean_size": 12.4, "mean_absolute_difference_in_changes_between_members_as_percent_of_their_mean_size": 11.3}, "HSE06-D3 against r²SCAN+rVV10": {"on_each_member's_sign": {"agree": 3, "disagree": 0}, "on_each_pair's_order": {"agree": 3, "disagree": 0}, "mean_difference": 0.18, "mean_absolute_difference_as_percent_of_the_mean_size": 6.3, "mean_absolute_difference_in_changes_between_members_as_percent_of_their_mean_size": 4.2}, "ωB97M-V against r²SCAN+rVV10": {"on_each_member's_sign": {"agree": 3, "disagree": 0}, "on_each_pair's_order": {"agree": 3, "disagree": 0}, "mean_difference": -0.0433, "mean_absolute_difference_as_percent_of_the_mean_size": 3.1, "mean_absolute_difference_in_changes_between_members_as_percent_of_their_mean_size": 10.1}}}]}